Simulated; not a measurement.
{"formula": "Fr2RbCuF6", "space_group": "Fm-3m", "property": "altermagnetism and spin splitting", "method": {"name": "r²SCAN", "program": "dft", "known_error": "Its classing of a given order agreed with a second analysis for all 137 antiferromagnets in our tests, so it is as sure as the calculated order and structure."}, "notes": ["In the calculated order, spins are opposed in half of the Cu–Cu pairs at 6.51 Å and in all at 9.21 Å. The real crystal's pattern can be another.", "The values leave out spin–orbit coupling.", "The remaining notes are on the crystal's structure and ground state.", "Nearly all the compounds of Fr from which the hull is built are copies of like elements' compounds, so a missing competing phase is likelier than usual.", "r²SCAN can choose the wrong magnetic order, or give one to a crystal that really has none."], "caution": "The crystal's structure or ground state is in some doubt; see the notes after the results.", "structure": {"cell": {"a": 9.208}, "sites": [["Fr", "8c", 0.25, 0.25, 0.25], ["Rb", "4a", 0, 0, 0], ["Cu", "4b", 0.5, 0.5, 0.5], ["F", "24e", 0.2933, 0, 0]], "relaxed_in": "r²SCAN", "starting_structure": "a guess, made by putting other elements into another crystal's structure, with its cell estimated from like compounds, by learned potentials and a fit to DFT's volumes"}, "values": {"is_altermagnet": false, "largest_spin_moment_within_a_sphere_μB": 1.22}, "ground_state": {"method": "r²SCAN", "program": "dft", "energy_above_hull_meV_per_atom": 0, "magnetic_order": "antiferromagnetic"}, "notes_on_the_results": {"notes": ["It isn't an altermagnet, since a translation takes one spin's atoms to the other's, which makes the two spins' bands the same at every k-point. None of the orders that were searched is one.", "The remaining notes are on the crystal's structure and ground state.", "Without a U, the gap in r²SCAN of a compound with moments on an open d shell can be several times too narrow."]}}